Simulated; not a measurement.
{"series": "The ideal strength of bcc crystals in shear on (1 1 2) along [-1 -1 1]", "what_changes": "the crystal", "about": "These values are gathered from the members' own records, and the series may have further members that aren't given here. A pair of members is compared in the methods that have both. The methods disagree on it if two put it in opposite orders, each by more than any stated margin, and it's otherwise too close to tell if one is within that margin. Signs are counted likewise. A percentage is null where the mean size is within the margin. Agreement between methods doesn't show that they're right.", "quantities": [{"quantity": "the peak stress, in GPa", "methods_and_checks": ["The ideal strength is the first peak of the true stress against the engineering strain, along a path that keeps the cell's periodicity and the symmetry that the load leaves. It is an upper bound for a crystal with no defects, and real ones usually fail far below it. Each functional followed its own path in VASP 6.6.1 (a patched build). On the cases calculated so far, the main method missed its check against published measurements, most of them taken from abstracts or at second hand: a crystal's lowest limit in shear differed from the stress at an indenter's first pop-in by 38% (1.9 GPa) at the median of 22 crystals, and was the higher in 12, and the order was right in 83% of the pairs whose measurements differ by over 30%."], "members": [{"member": "bcc V", "note": "The peak in r²SCAN, PBEsol and RPBE is under 1.5 GPa. The k-mesh can move a metal's stress by a few tenths of a GPa, so it is rough, and may be a ripple that hides a later peak. The functionals peak at very different strains, so they may not fail in the same way. ", "r2SCAN": 0.27, "PBEsol": 0.72, "RPBE": 1.03}, {"member": "bcc Fe", "note": "The functionals can differ widely in Fe. In tension along [1 0 0], PBEsol's peak is over 80% higher than r²SCAN's and RPBE's.", "PBEsol": 8.84, "r2SCAN": 4.5, "RPBE": 5.28}, {"member": "bcc Nb", "note": "In r²SCAN the structure changes abruptly, or the stress dips, just past 1.4% strain and 0.23 GPa, so its highest stress may be another form's.", "r2SCAN": 6.12, "PBEsol": 7.01, "RPBE": 5.98}, {"member": "bcc Mo", "r2SCAN": 16.5, "PBEsol": 16.3, "RPBE": 14.8}, {"member": "bcc Ta", "note": "In r²SCAN the path becomes unstable at about 15.9% strain and 5.99 GPa, which is 97% of its highest stress, by a soft phonon at q = (0.25, 0.25, 0.25). Beyond that the crystal would leave this path. It may fail there, or turn into a less symmetric form that carries more, which wasn't followed.", "r2SCAN": 6.19, "PBEsol": 6.97, "RPBE": 5.98}, {"member": "bcc W", "r2SCAN": 19.0, "PBEsol": 18.3, "RPBE": 16.7}], "agreement": {"margin": 0.2, "all methods": {"on_each_member's_sign": {"agree": 6, "disagree": 0}, "on_each_pair's_order": {"agree": 12, "disagree": 2, "too_close_to_tell": 1}}, "PBEsol against r2SCAN": {"on_each_member's_sign": {"agree": 6, "disagree": 0}, "on_each_pair's_order": {"agree": 12, "disagree": 2, "too_close_to_tell": 1}, "mean_difference": 0.927, "mean_absolute_difference_as_percent_of_the_mean_size": 14.0, "mean_absolute_difference_in_changes_between_members_as_percent_of_their_mean_size": 22.2}, "RPBE against r2SCAN": {"on_each_member's_sign": {"agree": 6, "disagree": 0}, "on_each_pair's_order": {"agree": 14, "disagree": 0, "too_close_to_tell": 1}, "mean_difference": -0.468, "mean_absolute_difference_as_percent_of_the_mean_size": 11.2, "mean_absolute_difference_in_changes_between_members_as_percent_of_their_mean_size": 17.6}}}, {"quantity": "the strain at the peak, in per cent", "methods_and_checks": ["The ideal strength is the first peak of the true stress against the engineering strain, along a path that keeps the cell's periodicity and the symmetry that the load leaves. It is an upper bound for a crystal with no defects, and real ones usually fail far below it. Each functional followed its own path in VASP 6.6.1 (a patched build). On the cases calculated so far, the main method missed its check against published measurements, most of them taken from abstracts or at second hand: a crystal's lowest limit in shear differed from the stress at an indenter's first pop-in by 38% (1.9 GPa) at the median of 22 crystals, and was the higher in 12, and the order was right in 83% of the pairs whose measurements differ by over 30%."], "members": [{"member": "bcc V", "note": "The peak in r²SCAN, PBEsol and RPBE is under 1.5 GPa. The k-mesh can move a metal's stress by a few tenths of a GPa, so it is rough, and may be a ripple that hides a later peak. The functionals peak at very different strains, so they may not fail in the same way. ", "r2SCAN": 1.4, "PBEsol": 2.4, "RPBE": 3.9}, {"member": "bcc Fe", "note": "The functionals can differ widely in Fe. In tension along [1 0 0], PBEsol's peak is over 80% higher than r²SCAN's and RPBE's.", "PBEsol": 19.0, "r2SCAN": 18.9, "RPBE": 14.0}, {"member": "bcc Nb", "note": "In r²SCAN the structure changes abruptly, or the stress dips, just past 1.4% strain and 0.23 GPa, so its highest stress may be another form's.", "r2SCAN": 21.0, "PBEsol": 21.0, "RPBE": 21.0}, {"member": "bcc Mo", "r2SCAN": 17.5, "PBEsol": 17.5, "RPBE": 17.5}, {"member": "bcc Ta", "note": "In r²SCAN the path becomes unstable at about 15.9% strain and 5.99 GPa, which is 97% of its highest stress, by a soft phonon at q = (0.25, 0.25, 0.25). Beyond that the crystal would leave this path. It may fail there, or turn into a less symmetric form that carries more, which wasn't followed.", "r2SCAN": 19.1, "PBEsol": 19.7, "RPBE": 19.1}, {"member": "bcc W", "r2SCAN": 17.5, "PBEsol": 17.5, "RPBE": 17.5}], "agreement": {"margin": 2.0, "all methods": {"on_each_member's_sign": {"agree": 5, "disagree": 0, "too_close_to_tell": 1}, "on_each_pair's_order": {"agree": 7, "disagree": 0, "too_close_to_tell": 8}}, "PBEsol against r2SCAN": {"on_each_member's_sign": {"agree": 5, "disagree": 0, "too_close_to_tell": 1}, "on_each_pair's_order": {"agree": 7, "disagree": 0, "too_close_to_tell": 8}, "mean_difference": 0.283, "mean_absolute_difference_as_percent_of_the_mean_size": 1.8, "mean_absolute_difference_in_changes_between_members_as_percent_of_their_mean_size": 6.6}, "RPBE against r2SCAN": {"on_each_member's_sign": {"agree": 5, "disagree": 0, "too_close_to_tell": 1}, "on_each_pair's_order": {"agree": 8, "disagree": 0, "too_close_to_tell": 7}, "mean_difference": -0.4, "mean_absolute_difference_as_percent_of_the_mean_size": 7.8, "mean_absolute_difference_in_changes_between_members_as_percent_of_their_mean_size": 35.5}}}]}